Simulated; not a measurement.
{"formula": "La3Gd5O12", "space_group": "I2_12_12_1", "property": "orbital make-up of the electronic states", "method": {"name": "r²SCAN, with Löwdin's projections of the states", "program": "our DFT code", "known_error": "In our tests on 61 crystals, our DFT code and VASP agreed within 0.05 eV on a centre and 1 point on a share nine times in ten, but another choice of orbitals often changes a share by 10 to 60% of itself, and typically moves a centre by 0.1 eV, or by 0.3 for an early metal's d and 0.7 for a metal's p."}, "notes": ["Our DFT code projects the states on free atoms' orbitals, made orthogonal by Löwdin's method, and our own script averages over energy, so counts and shares are approximate.", "A shell's centre is the mean energy of the middle 80% of its filled states, over all its element's atoms, and its marks are the means around their 10% and 90% points. Its count includes its share of the bonds, so a formally empty shell has one too.", "What a shell has below the lowest energy that is counted, as in the 2s bands of N, O and F, is left out, so its count can be short.", "r²SCAN puts Gd's filled 4f states about 3 eV too high, and its empty ones too low.", "Energies are from the valence-band top, and states are counted down to −12 eV. A shell may have gaps between its marks, so its centre is a mean and needn't be a level. Weight in a distant band can pull a mark far out, and the centre too.", "The shares of the highest filled and the lowest empty state are means over any states that are degenerate with them. Those within 0.3 eV can differ, since a flatter band nearby can outweigh that state.", "The d shells of La and Gd are wide enough to take in part of the neighbours' states, so their weight in the filled states can be too high.", "The f shell of La is empty in the free atom, so its count is mixed in from other states, and its weight in the filled states depends much on the projection.", "r²SCAN puts the empty f levels of La too low, so their share of the lowest empty states can be too high.", "These states are calculated without spin–orbit coupling, which would split Gd 4f.", "The remaining notes are on the crystal's structure and ground state.", "The gap in r²SCAN is typically 20 to 30% too narrow, by our tests.", "r²SCAN can choose the wrong magnetic order, or give one to a crystal that really has none."], "caution": "Some of these results are doubtful; see the notes after them.", "values": {"filled_shells": {"La 5d": {"electrons_per_atom": 1.2, "centre_eV": -1.95, "lower_mark_eV": -2.7, "upper_mark_eV": -0.8}, "La 4f": {"electrons_per_atom": 0.2, "centre_eV": -0.95, "lower_mark_eV": -2.2, "upper_mark_eV": -0.2}, "Gd 5d": {"electrons_per_atom": 1.2, "centre_eV": -1.89, "lower_mark_eV": -2.6, "upper_mark_eV": -0.8}, "Gd 4f": {"electrons_per_atom": 7.1, "centre_eV": -2.03, "lower_mark_eV": -2.4, "upper_mark_eV": -1.3}, "O 2p": {"electrons_per_atom": 4.8, "centre_eV": -1.41, "lower_mark_eV": -2.5, "upper_mark_eV": -0.3}}, "shares_within_0.3_eV_of_the_valence_band_top_percent": {"O 2p": 83, "Gd 4f": 9, "La 4f": 2, "Gd 5d": 2, "La 5d": 1, "the rest": 4}, "shares_within_0.3_eV_of_the_conduction_band_bottom_percent": {"La 5d": 19, "Gd 4f": 18, "Gd 5d": 11, "O 2p": 7, "La 4f": 4, "the rest": 42}, "shares_of_the_highest_filled_state_percent": {"O 2p": 85, "Gd 4f": 9, "La 4f": 2, "Gd 5d": 1, "La 5d": 1, "the rest": 3}, "shares_of_the_lowest_empty_state_percent": {"Gd 4f": 13, "La 5d": 12, "O 2p": 5, "Gd 5d": 4, "La 4f": 3, "the rest": 63}, "other_spins_edge_below_the_valence_band_top_eV": 0.06, "other_spins_edge_above_the_conduction_band_bottom_eV": 0.04, "top_and_bottom_have_opposite_spins": true}, "structure": {"cell": {"a": 11.013, "b": 11.004, "c": 11.021}, "sites": [["La", "4a", 0.0259, 0, 0.25], ["La", "8d", 0.2456, 0.248, 0.747], ["Gd", "4a", 0.5291, 0, 0.25], ["Gd", "4b", 0.25, 0.0315, 0], ["Gd", "4b", 0.25, 0.5278, 0], ["Gd", "4c", 0, 0.25, 0.4737], ["Gd", "4c", 0, 0.25, 0.9696], ["O", "8d", 0.1031, 0.355, 0.6204], ["O", "8d", 0.1104, 0.1524, 0.1169], ["O", "8d", 0.1187, 0.1044, 0.8536], ["O", "8d", 0.1246, 0.3897, 0.3583], ["O", "8d", 0.1464, 0.1199, 0.3989], ["O", "8d", 0.1462, 0.3803, 0.8935]], "relaxed_in": "r²SCAN", "starting_structure": "a guess, made by putting other elements into another crystal's structure, and relaxing or resizing it with learned potentials"}, "ground_state": {"method": "r²SCAN", "program": "our DFT code", "energy_above_hull_meV_per_atom": 14, "magnetic_order": "ferrimagnetic", "kind_of_order_is_decided_in_this_method": false}, "notes_on_the_results": {"notes": ["The rest of the states lies in shells that aren't named, such as most elements' outer s, or in no orbital, as between the atoms. At the conduction-band bottom it is so large that the named shells are a poor description. Most metals' empty p shells aren't projected on, so their neighbours' counts and shares take in part of that weight.", "The remaining notes are on the crystal's structure and ground state.", "The magnetic order is undecided, since the lowest states are too close to rank with confidence.", "The gap depends on the order: in r²SCAN and on the same k-points, another state, with opposed spins and no net moment, has a gap that is 0.05 eV wider."]}, "run_times": {"this_property": ["Our DFT code, r²SCAN single point with density of states (40 atoms, 4×4×4 k-mesh, 7×7×7 k-mesh for the density of states, spin-polarised): 14 min on 16 vCPUs (AMD EPYC)."]}}